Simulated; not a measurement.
{"material": "Fm-3m Rh(100) on F-43m ZnTe(100)", "family": "metals on semiconductors and insulators", "design": {"substrate": "ZnTe", "film": "Rh", "fit": 1}, "method": "One abrupt interface between two stoichiometric slabs in vacuum, at 0 K, with the film strained to the substrate. Indices are on the axes of each space group's standard setting. Each crystal was relaxed beforehand in r²SCAN+rVV10 in VASP. The learned potential PET-MAD ranked its faces and endings, and with D3 chose the arrangement, and but for magnetic metals and some other magnets set the film's thinning and inner displacements and each slab's far face, which DFT holds as they are. r²SCAN+rVV10 in our DFT code (PAW, 480 eV, dipole correction) relaxed up to 6 Å on each side of the interface, and the same atoms of each slab alone, for up to three pairs of endings. The values are those of the pair with the highest work of separation less the cost of its two cuts, which is the potential's less what the bare slabs gain in DFT. Band edges are those of the unstrained bulk crystals in HSE06, plus any spin–orbit shift from r²SCAN in VASP, lined up by the atoms' potentials in each slab's middle, and followed to the interface along any field there.", "check_against_measurements": {"summary": "The barriers were compared with published measurements on 249 pairs, whatever face was measured and with a pair's two barriers related by its measured gap, and were 0.45 eV off for electrons and 0.53 for holes (root mean square), with the largest misses on wide gaps. Their differences between two substrates under one metal beat predicting none, though for electrons only narrowly without the gaps of over 5 eV, but those between two metals on one substrate didn't: they were 0.44 eV off against 0.38, though 70% of those measured at 0.2 eV or more had the right sign. The works were compared with those of 62 pairs, mostly from liquid drops on ceramics or glass and then raised by 28% (the median by which the solid metals' calculated surface energies exceed their liquids' measured surface tensions), and were 0.76 J/m² too high on average, most of all on nitrides, SiC and diamond, and their differences were worse than predicting none (1.04 against 0.54 J/m²). The dipole is unchecked. Where two metals' barriers were calculated to differ by 0.65 eV or more, the measured difference was typically a third of that, so a ranking of metals is the calculation's, and may not hold in real contacts. The 25 electron barriers that were calculated at 0.6 eV or less, with 1.5 eV or more for holes, were 0.5 eV too low on average. About a fifth of the library was added after this comparison: most of its magnets, ordered alloys and semimetals, every crystal of over 24 atoms, and those with Pr, Nd or a noble gas. Eleven electron barriers with those metals, seven of them Cr's, were then 0.77 eV off, or 0.43 without Cr on BN, which was 2.2 eV too low. Three more were stopped unfinished.", "properties": {"electron barrier": {"bar": "missed, with an error in a change of substrate of 0.63 eV, against a bar of 0.40 and 1.31 for predicting no change", "least_change_taken_as_resolved": "0.65 eV"}, "hole barrier": {"bar": "missed, with an error in a change of substrate of 0.80 eV, against a bar of 0.40 and 1.71 for predicting no change", "least_change_taken_as_resolved": "0.8 eV"}}, "failed": {"a barrier's change between two metals on one substrate": "an error of 0.44 eV, against a bar of 0.40 and 0.38 for predicting no change", "work of separation": "an error in a change of 1.04 J/m², against a bar of 0.45 and 0.54 for predicting no change"}}, "known_limit": "Against measurements of liquid metals on crystals with a gap, this method's works of separation did worse than predicting no change. They are those of ideal, clean faces, and can be many times the measured ones, above all on diamond, SiC and nitrides. Our DFT code often warns that a k-mesh, which is shifted off Γ, lacks the crystal's symmetry. For 107 bulk crystals with that warning, the HSE06 gaps were within 0.1 eV of VASP's. Its effect on the slabs is untested.", "warnings": ["Nothing tests how far the two crystals would react in time, or whether this interface could be grown. Other faces, endings or oxygen contents can give very different values."], "caution": "Some of these results are doubtful; see the notes after them.", "substrate": {"formula": "ZnTe", "space_group": "F-43m", "lattice_lengths_A": [6.085, 6.085, 6.085], "face": "(100)", "cells_in_the_ending": 2, "outer_planes_before_relaxing": "Te, Zn₂ at 1.5 Å", "on_the_relaxed_bare_face": "each element's outermost atom lies at a depth of 0.0 Å for Te and 1.9 Å for Zn", "hse06_gap_eV": 2.03, "r2scan_rvv10_gap_without_spin_orbit_coupling_eV": 1.83, "spin_orbit_coupling_included": true, "bare_ionisation_energy_eV": 6.17, "bare_electron_affinity_eV": 4.14}, "film": {"formula": "Rh", "space_group": "Fm-3m", "lattice_lengths_A": [3.795, 3.795, 3.795], "face": "(100)", "cells_in_the_ending": 1, "outer_planes_before_relaxing": "Rh, Rh at 1.9 Å", "note": "The lattice lengths are the unstrained crystal's, and the bare levels the strained film's.", "bare_work_function_eV": 5.16}, "fit": "5 cells of Rh(100) on 2 of ZnTe(100), with [031] along [001], in 37.0 Å² and 59 atoms; the film is strained by +1.4% and +1.4% in the plane and −1.1% along its normal", "values": {"electron_barrier_eV": 1.79, "hole_barrier_eV": 0.24, "work_of_separation_J_per_m2": 2.74, "shortest_distance_across_A": 2.5, "interface_dipole_eV": -0.77}, "standard_errors": {}, "definitions": {"electron_barrier_eV": "The substrate's conduction edge less the Fermi level.", "hole_barrier_eV": "The Fermi level less the substrate's valence edge.", "work_of_separation_J_per_m2": "The energy to part the interface into two relaxed slabs, with the film still strained.", "shortest_distance_across_A": "The shortest distance between an atom of the substrate and one of the film.", "interface_dipole_eV": "How far joining raises the film's levels against the substrate's, from where a common vacuum level puts them."}, "search": ["the learned potential PET-MAD, with D3's dispersion, relaxed 32 placings of 2 pairs of endings, and has a work of separation of 2.56 J/m² for this one", "ZnTe(100) is made neutral by a partly filled outer plane, and ends, before relaxing and in 2 cells of its face, in Te, Zn₂ at 1.5 Å"], "other_endings": ["in the same DFT with ZnTe ending in Zn, Te₂ at 1.5 Å, which ranks 0.29 J/m² behind: electron barrier 0.95 eV, hole barrier 1.08 eV, dipole +1.05 eV and work of separation 2.23 J/m², with a bare ionisation energy of 5.19 eV for ZnTe and Rh–Zn nearest across (its joined cell's furthest atom, of Zn, moved 1.38 Å; less sure, for a rearranged joined cell and a rearranged bare slab)"], "bonding": "shortest distance across 2.50 Å (Rh–Zn, the film's atom first); contacts within 1.17 times their covalent radii and 0.7 Å of both atoms' shortest: Rh–Zn 16.2 per nm² at 2.50–2.79 Å, Rh–Te 10.8 per nm² at 2.58–2.63 Å", "structure": {"cell_A": [[4.303, 4.303, 0.0], [-4.303, 4.303, 0.0], [0.0, 0.0, 44.8]], "symbols": "Te Zn Zn Te Te Zn Zn Te Te Zn Zn Te Te Zn Zn Te Te Zn Zn Te Te Zn Zn Te Rh Rh Rh Rh Rh Rh Rh Rh Rh Rh Rh Rh Rh Rh Rh Rh Rh Rh Rh Rh Rh Rh Rh Rh Rh Rh Rh Rh Rh Rh Rh Rh Rh Rh Rh", "substrate_atoms": 24, "positions_from_the_learned_potential_A": [[0.01, 6.44, 7.25], [-1.57, 6.46, 9.18], [1.58, 6.46, 9.18], [-2.15, 4.31, 10.58], [2.15, 4.31, 10.57], [-0.0, 0.02, 12.11], [0.0, 4.28, 12.11], [0.0, 6.45, 13.63], [0.0, 2.15, 13.63], [2.15, 2.15, 15.15], [-2.15, 2.15, 15.15], [-2.15, 4.3, 16.67], [2.15, 4.3, 16.67], [-4.3, 4.3, 18.19], [0.0, 4.3, 18.19], [0.0, 6.45, 19.71], [0.0, 2.15, 19.71], [-2.18, 6.36, 21.24], [-2.13, 2.24, 21.23], [-2.09, 4.29, 22.84], [2.26, 4.3, 22.67], [0.0, 7.96, 24.32], [0.8, 5.17, 24.68], [0.0, 2.32, 24.74], [-0.83, 4.09, 37.55], [-1.7, 5.82, 35.78], [1.74, 3.24, 33.9], [-1.7, 5.82, 32.03], [1.75, 3.24, 30.17], [-1.7, 5.82, 28.29], [1.79, 3.24, 26.42], [1.75, 3.23, 37.55], [0.88, 4.96, 35.78], [0.02, 6.68, 33.9], [0.88, 4.96, 32.03], [0.02, 6.67, 30.15], [0.88, 4.94, 28.3], [0.02, 6.69, 26.49], [2.61, 5.81, 37.55], [-2.56, 3.23, 35.78], [-3.42, 4.96, 33.9], [-2.56, 3.24, 32.03], [-3.41, 4.97, 30.16], [-2.56, 3.22, 28.31], [-3.42, 4.92, 26.48], [-3.42, 4.95, 37.55], [0.02, 2.37, 35.78], [-0.84, 4.1, 33.9], [0.02, 2.38, 32.03], [-0.86, 4.09, 30.16], [0.04, 2.39, 28.3], [-0.85, 4.12, 26.45], [0.03, 6.68, 37.55], [3.47, 4.09, 35.78], [2.61, 5.82, 33.9], [3.47, 4.1, 32.03], [2.61, 5.81, 30.16], [3.47, 4.1, 28.3], [2.58, 5.81, 26.48]], "relaxed_positions_A": [[0.01, 6.44, 7.25], [-1.57, 6.46, 9.18], [1.58, 6.46, 9.18], [-2.15, 4.31, 10.58], [2.15, 4.31, 10.57], [-0.0, 0.02, 12.11], [0.0, 4.28, 12.11], [0.0, 6.45, 13.63], [0.0, 2.15, 13.63], [2.15, 2.15, 15.15], [-2.15, 2.15, 15.15], [-2.15, 4.3, 16.67], [2.15, 4.3, 16.67], [-4.3, 4.3, 18.19], [0.0, 4.3, 18.19], [0.0, 6.45, 19.71], [0.0, 2.15, 19.71], [-2.19, 6.36, 21.23], [-2.13, 2.23, 21.22], [-2.07, 4.29, 22.82], [2.28, 4.3, 22.67], [0.05, 7.95, 24.31], [0.82, 5.17, 24.69], [0.0, 2.32, 24.77], [-0.84, 4.09, 37.57], [-1.7, 5.81, 35.8], [1.74, 3.24, 33.93], [-1.7, 5.82, 32.05], [1.74, 3.24, 30.19], [-1.7, 5.81, 28.31], [1.77, 3.24, 26.47], [1.74, 3.23, 37.57], [0.88, 4.95, 35.8], [0.02, 6.68, 33.93], [0.88, 4.96, 32.05], [0.02, 6.67, 30.18], [0.88, 4.95, 28.32], [0.01, 6.69, 26.49], [2.6, 5.81, 37.57], [-2.56, 3.23, 35.8], [-3.42, 4.96, 33.93], [-2.56, 3.24, 32.05], [-3.42, 4.96, 30.18], [-2.57, 3.23, 28.32], [-3.43, 4.92, 26.5], [-3.42, 4.95, 37.57], [0.02, 2.37, 35.8], [-0.84, 4.1, 33.93], [0.02, 2.37, 32.05], [-0.85, 4.09, 30.19], [0.03, 2.39, 28.32], [-0.85, 4.12, 26.48], [0.02, 6.67, 37.57], [3.46, 4.09, 35.8], [2.6, 5.82, 33.93], [3.46, 4.1, 32.05], [2.6, 5.81, 30.18], [3.46, 4.09, 28.32], [2.58, 5.81, 26.51]], "largest_force_eV_per_A": 0.038}, "notes_on_the_results": {"warnings": ["The slab of ZnTe carries a field, by which its levels are put 0.13 eV higher at the interface than in its middle. The values are less sure for that.", "ZnTe's bare levels, and so the dipole, are those of its partly filled plane, and may be far from a real surface's. So may the line-up, where the crystals hardly bond.", "The joined cell has rearranged, moving an atom of Zn in ZnTe by 1.3 Å, and another search could end elsewhere."]}, "run_times": ["structure search with the learned potential PET-MAD and D3 (59 atoms): 121 s on 16 vCPUs (AMD EPYC).", "r²SCAN+rVV10 potentials and edges of a bulk crystal in our DFT code (2 atoms): 4 s on 16 vCPUs (AMD EPYC).", "HSE06 band edges of a bulk crystal in our DFT code (2 atoms): 26 s on 16 vCPUs (Intel Xeon).", "r²SCAN+rVV10 relaxation of a slab in our DFT code, 5 runs (24 to 59 atoms): 31 to 340 s each on 16 vCPUs (AMD EPYC, Intel Xeon).", "r²SCAN+rVV10 single point of a slab in our DFT code, 5 runs (24 to 59 atoms): 37 to 221 s each on 16 vCPUs (AMD EPYC, Intel Xeon)."]}